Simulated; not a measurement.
{"formula": "Sr6Ga5", "space_group": "Immm", "property": "plasma frequency and Fermi velocity", "method": {"name": "r²SCAN", "program": "The DFT code and BoltzTraP2 26.3.1", "known_error": "In our tests on 28 metals, its plasma frequencies missed the measured ones by 13% in the median and were mostly too high, most of all in the magnets Fe and FeSn, at 1.7 and 2.6 times the measured."}, "notes": ["BoltzTraP2 interpolated the bands from 1734 irreducible k-points. The sums over the Fermi surface are at 300 K, without spin–orbit coupling. The plasma frequency is Drude's, unscreened. All electrons are taken to have one mean free path λ, which isn't calculated. Correlations that make electrons heavier are left out.", "These are the figures of the magnetic order that is given, and can change much with that order."], "caution": "The crystal's structure or ground state is in some doubt; see the notes after the results.", "values": {"plasma_frequency_eV": 1.84, "rms_fermi_velocity_1e5_m_per_s": 3.18, "resistivity_times_mean_free_path_1e-16_ohm_m2": 53.9, "lowest_plasma_frequency_eV": 1.68, "highest_plasma_frequency_eV": 1.96, "resistivity_times_mean_free_path_along_best_axis_1e-16_ohm_m2": 47.5, "resistivity_times_mean_free_path_along_worst_axis_1e-16_ohm_m2": 62.9, "spin_polarisation_of_current_percent": -59}, "structure": {"cell": {"a": 5.476, "b": 7.821, "c": 16.458}, "sites": [["Sr", "4g", 0, 0.2462, 0], ["Sr", "8l", 0, 0.2505, 0.3351], ["Ga", "2b", 0, 0.5, 0.5], ["Ga", "4i", 0, 0, 0.1712], ["Ga", "4j", 0.5, 0, 0.3291]], "relaxed_in": "r²SCAN", "starting_structure": "a guess, made by putting other elements into a known structure and scaling its cell"}, "ground_state": {"method": "r²SCAN", "program": "dft", "energy_above_hull_meV_per_atom": 110, "magnetic_order": "ferrimagnetic"}, "notes_on_the_results": {"notes": ["The plasma frequency is 1.96 eV along b, 1.87 along a and 1.68 along c, with a root mean square of 1.84.", "The resistivity times λ is 47.5 × 10⁻¹⁶ Ω m² along b, 53.6 along a and 62.9 along c, with a harmonic mean of 53.9.", "The mean plasma frequency is 0.84 eV for the majority spin and 1.64 eV for the minority spin, which add in squares. In these sums the two spins have 0.05 and 0.37 states per eV and atom, with root-mean-square velocities of 4.35 and 3.01 × 10⁵ m/s. With one relaxation time, the current's spin polarisation is 59%, in favour of the minority spin.", "The remaining notes are on the crystal's structure and ground state.", "DFT often gives a metal weak moments that the real one lacks, so this one's may not be real."]}, "run_times": {"this_property": ["r²SCAN single point with band energies, 10 runs (11 atoms, 243 k-points, spin-polarised): from 22 s (bands at 42 k-points) to 81 s (bands at 867 k-points) on 16 vCPUs (AMD EPYC), summing to 8.5 min.", "BoltzTraP2, band interpolation and Boltzmann transport, 5 runs (11 atoms, 12 bands): from 3 s (42 irreducible k-points) to 19 s (1,734 irreducible k-points) on 4 vCPUs (AMD EPYC), summing to 35 s.", "Together these used 2.3 vCPU-hours."]}}